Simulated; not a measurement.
{"formula": "Sr2AuF6", "space_group": "Cmce", "property": "band gap", "method": {"name": "HSE06, without phonons or spin–orbit coupling, but for the values that name the coupling", "program": "dft", "known_error": "We have no test on such magnets, and in our tests on 44 magnetic insulators of 3d metals HSE06 missed the measured gap by 0.7 eV on average."}, "notes": ["HSE06's band edges were sought on its k-mesh, at points where the ground state's bands lie at or near their edges, and where its own levels pointed to a narrower gap. So a place that symmetry doesn't fix is usually taken from those bands, and is only rough.", "That is with the moments along c, and is only an estimate, since a magnet's band edges may be other states in the two methods.", "Coordinates of k are in the reciprocal axes of the conventional cell.", "The remaining notes are on the crystal's structure and ground state.", "r²SCAN can choose the wrong magnetic order, or give one to a crystal that really has none."], "caution": "The crystal's structure or ground state is in some doubt; see the notes after the results.", "structure": {"cell": {"a": 17.126, "b": 5.802, "c": 5.798}, "sites": [["Sr", "8d", 0.3337, 0, 0], ["Au", "4a", 0, 0, 0], ["F", "8e", 0.25, 0.2428, 0.25], ["F", "16g", 0.0887, 0.1785, 0.821]], "relaxed_in": "r²SCAN", "starting_structure": "a guess, made by putting other elements into another crystal's structure, and relaxing or resizing it with learned potentials"}, "values": {"band_gap_eV": 3.07, "gap_type": "indirect", "valence_top_at": "zone-boundary point k = (1, 0, 0)", "conduction_bottom_at": "zone-boundary point k = (0.5, 0.5, 0.5)", "least_direct_gap_eV": 3.12, "least_direct_gap_at": "near k = (0.9, 0.25, 0.26)", "band_gap_with_spin_orbit_eV": 2.94, "sizes_of_the_largest_moments_within_atomic_spheres_μB": {"Au": 0.61}}, "ground_state": {"method": "r²SCAN", "program": "dft", "energy_above_hull_meV_per_atom": 40, "band_gap_eV": 1.51, "band_gap_with_spin_orbit_eV": 1.37, "magnetic_order": "antiferromagnetic", "kind_of_order_is_decided_in_this_method": false}, "notes_on_the_results": {"notes": ["The gap with spin–orbit coupling is HSE06's, less the 0.13 eV that the coupling takes from the gap in r²SCAN on this structure.", "The remaining notes are on the crystal's structure and ground state.", "The magnetic order is undecided, since the lowest states are too close to rank with confidence."]}, "run_times": {"this_property": ["HSE06 single point with band energies (18 atoms, 24 k-points, bands at 3 k-points, spin-polarised): 49 s on 16 vCPUs (AMD EPYC)."]}}